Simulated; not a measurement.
{"formula": "RaMn2As2", "space_group": "I4/mmm", "property": "magnetic ground state among collinear orders", "method": {"name": "r²SCAN+rVV10", "program": "dft", "known_error": "On insulators without a U in our tests, it told rightly whether a magnet has a net moment or is an antiferromagnet in 124 of 135, missed measured ordered moments by 0.4 μB on average, and gave an order to 9 of 22 that really have none."}, "notes": ["The moments are spins alone, and a site's is that within a sphere whose radius is about 0.4 of its atom's shortest bond.", "The values with spin–orbit coupling rest on a further run, with no atom moved and the spins started along c. All the others leave it out.", "Nearly all the compounds of Ra from which the hull is built are copies of like elements' compounds, so a missing competing phase is likelier than usual.", "Without a U, the gap in r²SCAN+rVV10 of a compound with moments on an open d shell can be several times too narrow."], "caution": "Some of these results are doubtful; see the notes after them.", "structure": {"cell": {"a": 4.182, "c": 13.655}, "sites": [["Ra", "2a", 0, 0, 0], ["Mn", "4d", 0, 0.5, 0.25], ["As", "4e", 0, 0, 0.3568]], "relaxed_in": "r²SCAN+rVV10", "starting_structure": "a guess, made by putting other elements into another crystal's structure, with its cell estimated from like compounds, by learned potentials and a fit to DFT's volumes"}, "values": {"magnetic_order": "antiferromagnetic", "kind_of_order_is_decided_in_this_method": true, "net_moment_μB_per_formula_unit": 0.0, "site_moments_μB": {"Mn": [3.94, -3.94]}, "with_spin_orbit": {"sizes_of_spin_moments_μB": {"Mn": 3.94}}, "without_it_on_the_same_k_points": {"sizes_of_spin_moments_μB": {"Mn": 3.94}}, "list_of_orders": [{"order": "the ground state's order (spins opposed in all of the Mn–Mn pairs at 3.03 Å and all at 6.74 Å)", "energy_meV_per_magnetic_atom": -407}, {"order": "spins opposed in all of the Mn–Mn pairs at 3.03 Å and none at 6.74 Å", "energy_meV_per_magnetic_atom": -393}, {"order": "spins opposed in half of the Mn–Mn pairs at 3.03 Å and all at 6.74 Å", "energy_meV_per_magnetic_atom": -311}, {"order": "spins opposed in half of the Mn–Mn pairs at 3.03 Å and none at 6.74 Å", "energy_meV_per_magnetic_atom": -303}, {"order": "parallel spins", "energy_meV_per_magnetic_atom": 0}]}, "ground_state": {"method": "r²SCAN+rVV10", "program": "dft", "energy_above_hull_meV_per_atom": 0}, "notes_on_the_results": {"notes": ["By their coarse meshes of k-points, the list's energies can be several meV off.", "Spins are opposed in all of the Mn–Mn pairs at 2.96 Å and in none at 4.18 Å. The spins form alternating (101) layers, 2.0 Å apart.", "This is the lowest state found from 12 collinear starts. The list's distances and energies, per Mn, are from rougher runs with fewer k-points, on the structure relaxed from parallel spins. With the two compared states relaxed and with the full k-points, this state lies 446 meV per Mn below parallel spins. The list leaves out further states, from −261 up. In the list, the state at 0 is a metal."]}}